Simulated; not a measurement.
{"material": "R3m CsGeI₃(11-20) on Cmc2₁ BaZnF₄(010)", "family": "junctions of semiconductors and insulators", "design": {"substrate": "BaZnF4", "film": "CsGeI3", "fit": 1}, "method": "One abrupt interface between two stoichiometric slabs in vacuum, at 0 K, with the film strained to the substrate. Indices are on the axes of each space group's standard setting. Each crystal was relaxed beforehand in r²SCAN+rVV10 in VASP. The learned potential PET-MAD ranked its faces and endings, and with D3 chose the arrangement, and but for magnetic metals and some other magnets set the film's thinning and inner displacements and each slab's far face, which DFT holds as they are. r²SCAN+rVV10 in our DFT code (PAW, 480 eV, dipole correction) relaxed up to 6 Å on each side of the interface, and the same atoms of each slab alone, for up to three pairs of endings. The values are those of the pair with the highest work of separation less the cost of its two cuts, which is the potential's less what the bare slabs gain in DFT. Band edges are those of the unstrained bulk crystals in HSE06, plus any spin–orbit shift from r²SCAN in VASP, lined up by the atoms' potentials in each slab's middle, and followed to the interface along any field there.", "check_against_measurements": {"summary": "The valence offsets were compared with published measurements on 103 pairs, whatever face was measured, and the conduction offsets on 40, many of them derived from measured gaps. They were 0.91 and 0.93 eV off (root mean square). Half of the valence offsets were within 0.38 eV, but 19 missed by over 1 eV, and the worst by 3.9 eV. Sorted afterwards, those with a face that is said to be made neutral by a partly filled plane, or with a warning of a field, did no better than predicting no change, and those with a gap of over 6 eV were about 1.2 eV off. The work and the dipole are unchecked. About a fifth of the library was added after this comparison: most of its magnets, ordered alloys and semimetals, every crystal of over 24 atoms, and those with Pr, Nd or a noble gas.", "properties": {"valence offset": {"bar": "missed, with a mean error in a change of 0.92 eV, against a bar of 0.35 and 1.76 for predicting no change", "least_change_taken_as_resolved": "0.95 eV"}, "conduction offset": {"bar": "missed, with a mean error in a change of 0.70 eV, against a bar of 0.35 and 1.42 for predicting no change", "least_change_taken_as_resolved": "0.95 eV"}}}, "known_limit": "Our DFT code often warns that a k-mesh, which is shifted off Γ, lacks the crystal's symmetry. For 107 bulk crystals with that warning, the HSE06 gaps were within 0.1 eV of VASP's. Its effect on the slabs is untested.", "warnings": ["Nothing tests how far the two crystals would react in time, or whether this interface could be grown. Other faces, endings or oxygen contents can give very different values."], "caution": "Some of these results are doubtful; see the notes after them.", "substrate": {"formula": "BaZnF4", "space_group": "Cmc2_1", "lattice_lengths_A": [4.213, 14.326, 5.765], "face": "(010)", "cells_in_the_ending": 1, "outer_planes_before_relaxing": "F, F at 0.4 Å, Ba at 0.8 Å, ZnF at 1.7 Å", "on_the_relaxed_bare_face": "each element's outermost atom lies at a depth of 0.0 Å for F, 0.9 Å for Ba and 1.4 Å for Zn", "hse06_gap_eV": 7.17, "r2scan_rvv10_gap_without_spin_orbit_coupling_eV": 5.39, "spin_orbit_coupling_included": true, "bare_ionisation_energy_eV": 9.1, "bare_electron_affinity_eV": 1.94}, "film": {"formula": "CsGeI3", "space_group": "R3m", "lattice_lengths_A": [8.339, 8.339, 10.515], "face": "(11-20)", "cells_in_the_ending": 1, "outer_planes_before_relaxing": "I, CsGeI at 2.1 Å (the cut goes through a plane of I₂, and leaves it partly filled, with I)", "on_the_relaxed_bare_face": "each element's outermost atom lies at a depth of 0.0 Å for I, 1.6 Å for Ge and 2.2 Å for Cs", "note": "The lattice lengths are the unstrained crystal's, and the bare levels the strained film's.", "hse06_gap_eV": 1.07, "r2scan_rvv10_gap_without_spin_orbit_coupling_eV": 0.84, "spin_orbit_coupling_included": true, "bare_ionisation_energy_eV": 5.22, "bare_electron_affinity_eV": 4.15}, "fit": "1 cell of CsGeI₃(11-20) on 2 of BaZnF₄(010), with [1-10-1] along [001], in 48.6 Å² and 102 atoms; the film is strained by −0.3% and −3.8% in the plane and +1.2% along its normal", "values": {"valence_offset_eV": 3.79, "conduction_offset_eV": -2.3, "work_of_separation_J_per_m2": 0.21, "shortest_distance_across_A": 3.28, "interface_dipole_eV": -0.09, "alignment": "straddling (type I), with the lower conduction edge in CsGeI₃ and the higher valence edge in CsGeI₃"}, "standard_errors": {}, "definitions": {"valence_offset_eV": "The film's valence edge less the substrate's.", "conduction_offset_eV": "The film's conduction edge less the substrate's.", "work_of_separation_J_per_m2": "The energy to part the interface into two relaxed slabs, with the film still strained.", "shortest_distance_across_A": "The shortest distance between an atom of the substrate and one of the film.", "interface_dipole_eV": "How far joining raises the film's levels against the substrate's, from where a common vacuum level puts them."}, "search": ["the learned potential PET-MAD, with D3's dispersion, relaxed 32 placings, and has a work of separation of 0.21 J/m² for this one", "BaZnF₄ ends, before relaxing and in one cell of its face, in F, F at 0.4 Å, Ba at 0.8 Å, ZnF at 1.7 Å", "CsGeI₃ ends, before relaxing and in one cell of its face, in I, CsGeI at 2.1 Å (the cut goes through a plane of I₂, and leaves it partly filled, with I)"], "other_endings": [], "bonding": "shortest distance across 3.28 Å (I–F, the film's atom first); contacts within 1.17 times their covalent radii and 0.7 Å of both atoms' shortest: I–Ba 2.1 per nm² at 3.81 Å", "structure": {"cell_A": [[0.0, 5.765, 0.0], [-8.426, 0.0, 0.0], [0.0, 0.0, 60.48]], "symbols": "F F Ba Zn F F F F Zn Ba F F F F Ba Zn F F F F Zn Ba F F F F Ba Zn F F F F Zn Ba F F F F Ba Zn F F F F Zn Ba F F F F Ba Zn F F F F Zn Ba F F F F Ba Zn F F F F Zn Ba F F I Cs Ge I I I Cs Ge I I I Cs Ge I I I Cs Ge I I I Cs Ge I I I Cs Ge I I", "substrate_atoms": 72, "positions_from_the_learned_potential_A": [[-2.11, 4.34, 7.03], [-2.11, 1.53, 7.46], [-0.0, 2.94, 7.97], [-2.11, 5.64, 8.47], [-8.42, 5.59, 8.72], [-2.11, 3.82, 9.55], [-2.11, 0.86, 10.22], [-8.42, 2.65, 10.96], [-2.11, 2.68, 11.15], [-0.0, 5.75, 11.93], [-2.11, 4.24, 12.32], [-2.11, 1.48, 12.73], [-4.21, 4.36, 14.15], [-0.0, 1.35, 14.56], [-2.11, 2.87, 14.95], [-0.0, 5.56, 15.74], [-2.11, 5.52, 15.91], [-0.0, 3.7, 16.62], [-4.21, 0.81, 17.42], [-2.11, 2.64, 18.13], [-4.21, 2.67, 18.3], [-2.11, 5.75, 19.1], [-0.0, 4.24, 19.48], [-0.0, 1.48, 19.89], [-2.11, 4.36, 21.32], [-2.11, 1.35, 21.72], [-0.0, 2.87, 22.12], [-2.11, 5.56, 22.89], [-0.0, 5.54, 23.12], [-2.1, 3.76, 23.85], [-2.12, 0.94, 24.5], [-4.2, 2.7, 25.33], [-2.1, 2.74, 25.58], [-4.23, 0.04, 26.07], [-2.08, 4.38, 26.61], [-2.07, 1.42, 27.05], [-6.32, 4.34, 7.03], [-6.32, 1.53, 7.46], [-4.22, 2.94, 7.97], [-6.32, 5.64, 8.47], [-4.21, 5.59, 8.72], [-6.32, 3.82, 9.55], [-6.32, 0.86, 10.22], [-4.21, 2.65, 10.96], [-6.32, 2.68, 11.15], [-4.21, 5.75, 11.93], [-6.32, 4.24, 12.32], [-6.32, 1.48, 12.73], [-8.43, 4.36, 14.15], [-4.21, 1.35, 14.56], [-6.32, 2.87, 14.95], [-4.21, 5.56, 15.74], [-6.32, 5.52, 15.91], [-4.21, 3.7, 16.62], [-8.43, 0.81, 17.42], [-6.32, 2.64, 18.13], [-8.43, 2.67, 18.3], [-6.32, 5.75, 19.1], [-4.21, 4.24, 19.48], [-4.21, 1.48, 19.89], [-6.32, 4.36, 21.32], [-6.32, 1.35, 21.72], [-4.21, 2.87, 22.12], [-6.32, 5.56, 22.88], [-4.21, 5.52, 23.12], [-6.32, 3.76, 23.84], [-6.3, 0.94, 24.48], [-0.01, 2.7, 25.32], [-6.32, 2.75, 25.56], [-8.42, 0.04, 26.04], [-6.35, 4.4, 26.58], [-6.36, 1.45, 27.0], [-0.06, 3.1, 53.45], [-7.05, 0.24, 51.23], [-2.25, 3.08, 51.85], [-2.85, 0.29, 51.8], [-0.87, 3.14, 49.46], [-4.96, 3.12, 49.45], [-2.84, 0.29, 47.36], [-6.79, 3.03, 47.36], [-7.14, 0.28, 47.36], [-4.96, 3.19, 45.29], [-0.75, 3.2, 45.21], [-7.05, 0.29, 43.14], [-2.58, 3.03, 43.14], [-2.93, 0.28, 43.14], [-0.75, 3.19, 41.07], [-4.96, 3.2, 40.99], [-2.84, 0.29, 38.92], [-6.79, 3.03, 38.93], [-7.14, 0.28, 38.92], [-4.96, 3.19, 36.85], [-0.75, 3.2, 36.77], [-7.05, 0.29, 34.7], [-2.58, 3.03, 34.71], [-2.93, 0.28, 34.7], [-0.74, 3.12, 32.63], [-5.14, 3.17, 32.67], [-2.56, 0.29, 30.76], [-6.42, 3.16, 30.22], [-7.07, 0.13, 30.12], [-4.11, 3.19, 28.86]], "relaxed_positions_A": [[-2.11, 4.34, 7.03], [-2.11, 1.53, 7.46], [-0.0, 2.94, 7.97], [-2.11, 5.64, 8.47], [-8.42, 5.59, 8.72], [-2.11, 3.82, 9.55], [-2.11, 0.86, 10.22], [-8.42, 2.65, 10.96], [-2.11, 2.68, 11.15], [0.0, 5.75, 11.93], [-2.11, 4.24, 12.32], [-2.11, 1.48, 12.73], [-4.21, 4.36, 14.15], [0.0, 1.35, 14.56], [-2.11, 2.87, 14.95], [0.0, 5.56, 15.74], [-2.11, 5.52, 15.91], [0.0, 3.7, 16.62], [-4.21, 0.81, 17.42], [-2.11, 2.64, 18.13], [-4.21, 2.67, 18.3], [-2.11, 5.75, 19.1], [0.0, 4.24, 19.48], [0.0, 1.48, 19.89], [-2.11, 4.36, 21.32], [-2.11, 1.35, 21.72], [-0.0, 2.86, 22.15], [-2.11, 5.56, 22.89], [-0.0, 5.54, 23.11], [-2.1, 3.75, 23.83], [-2.13, 0.94, 24.49], [-4.2, 2.7, 25.3], [-2.1, 2.73, 25.57], [-4.22, 0.05, 26.11], [-2.08, 4.39, 26.57], [-2.04, 1.42, 27.03], [-6.32, 4.34, 7.03], [-6.32, 1.53, 7.46], [-4.22, 2.94, 7.97], [-6.32, 5.64, 8.47], [-4.21, 5.59, 8.72], [-6.32, 3.82, 9.55], [-6.32, 0.86, 10.22], [-4.21, 2.65, 10.96], [-6.32, 2.68, 11.15], [-4.21, 5.75, 11.93], [-6.32, 4.24, 12.32], [-6.32, 1.48, 12.73], [-8.43, 4.36, 14.15], [-4.21, 1.35, 14.56], [-6.32, 2.87, 14.95], [-4.21, 5.56, 15.74], [-6.32, 5.52, 15.91], [-4.21, 3.7, 16.62], [-8.43, 0.81, 17.42], [-6.32, 2.64, 18.13], [-8.43, 2.67, 18.3], [-6.32, 5.75, 19.1], [-4.21, 4.24, 19.48], [-4.21, 1.48, 19.89], [-6.32, 4.36, 21.32], [-6.32, 1.35, 21.72], [-4.21, 2.86, 22.15], [-6.31, 5.56, 22.88], [-4.21, 5.52, 23.09], [-6.32, 3.75, 23.82], [-6.29, 0.94, 24.47], [-0.01, 2.7, 25.28], [-6.31, 2.74, 25.55], [-8.42, 0.04, 26.02], [-6.35, 4.4, 26.54], [-6.37, 1.45, 26.98], [-0.07, 3.1, 53.44], [-7.06, 0.23, 51.22], [-2.26, 3.08, 51.84], [-2.87, 0.29, 51.8], [-0.88, 3.14, 49.45], [-4.98, 3.12, 49.44], [-2.86, 0.29, 47.35], [-6.8, 3.03, 47.36], [-7.16, 0.28, 47.35], [-4.98, 3.19, 45.28], [-0.76, 3.2, 45.2], [-7.07, 0.29, 43.13], [-2.59, 3.03, 43.14], [-2.94, 0.28, 43.13], [-0.76, 3.19, 41.06], [-4.97, 3.2, 40.98], [-2.86, 0.29, 38.91], [-6.8, 3.03, 38.92], [-7.16, 0.28, 38.91], [-4.98, 3.19, 36.84], [-0.76, 3.2, 36.76], [-7.07, 0.29, 34.69], [-2.59, 3.03, 34.7], [-2.94, 0.28, 34.69], [-0.75, 3.12, 32.62], [-5.16, 3.14, 32.64], [-2.64, 0.29, 30.82], [-6.44, 3.13, 30.21], [-7.01, 0.17, 30.14], [-4.11, 3.18, 28.86]], "largest_force_eV_per_A": 0.054}, "notes_on_the_results": {"warnings": ["CsGeI₃'s bare levels, and so the dipole, are those of its partly filled plane, and may be far from a real surface's. So may the line-up, where the crystals hardly bond."]}, "run_times": ["structure search with the learned potential PET-MAD and D3 (102 atoms): 174 s on 16 vCPUs (AMD EPYC).", "r²SCAN+rVV10 potentials and edges of a bulk crystal in our DFT code, 2 runs (5 to 12 atoms): 6 to 18 s each on 16 vCPUs (AMD EPYC).", "HSE06 band edges of a bulk crystal in our DFT code, 2 runs (5 to 12 atoms): 12 to 31 s each on 16 vCPUs (AMD EPYC, Intel Xeon).", "r²SCAN+rVV10 relaxation of a slab in our DFT code, 3 runs (30 to 102 atoms): 44 to 358 s each on 16 vCPUs (AMD EPYC).", "r²SCAN+rVV10 single point of a slab in our DFT code, 3 runs (30 to 102 atoms): 58 to 171 s each on 16 vCPUs (AMD EPYC, Intel Xeon)."]}